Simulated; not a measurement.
{"material": "Fm-3m CsH(100) on Fd-3m Ge(100)", "family": "junctions of semiconductors and insulators", "design": {"substrate": "Ge", "film": "CsH", "fit": 1}, "method": "One abrupt interface between two stoichiometric slabs in vacuum, at 0 K, with the film strained to the substrate. Indices are on the axes of each space group's standard setting. Each crystal was relaxed beforehand in r²SCAN+rVV10 in VASP. The learned potential PET-MAD ranked its faces and endings, and with D3 chose the arrangement, and but for magnetic metals and some other magnets set the film's thinning and inner displacements and each slab's far face, which DFT holds as they are. r²SCAN+rVV10 in our DFT code (PAW, 480 eV, dipole correction) relaxed up to 6 Å on each side of the interface, and the same atoms of each slab alone, for up to three pairs of endings. The values are those of the pair with the highest work of separation less the cost of its two cuts, which is the potential's less what the bare slabs gain in DFT. Band edges are those of the unstrained bulk crystals in HSE06, plus any spin–orbit shift from r²SCAN in VASP, lined up by the atoms' potentials in each slab's middle, and followed to the interface along any field there.", "check_against_measurements": {"summary": "The valence offsets were compared with published measurements on 103 pairs, whatever face was measured, and the conduction offsets on 40, many of them derived from measured gaps. They were 0.91 and 0.93 eV off (root mean square). Half of the valence offsets were within 0.38 eV, but 19 missed by over 1 eV, and the worst by 3.9 eV. Sorted afterwards, those with a face that is said to be made neutral by a partly filled plane, or with a warning of a field, did no better than predicting no change, and those with a gap of over 6 eV were about 1.2 eV off. The work and the dipole are unchecked. About a fifth of the library was added after this comparison: most of its magnets, ordered alloys and semimetals, every crystal of over 24 atoms, and those with Pr, Nd or a noble gas.", "properties": {"valence offset": {"bar": "missed, with a mean error in a change of 0.92 eV, against a bar of 0.35 and 1.76 for predicting no change", "least_change_taken_as_resolved": "0.95 eV"}, "conduction offset": {"bar": "missed, with a mean error in a change of 0.70 eV, against a bar of 0.35 and 1.42 for predicting no change", "least_change_taken_as_resolved": "0.95 eV"}}}, "known_limit": "Our DFT code often warns that a k-mesh, which is shifted off Γ, lacks the crystal's symmetry. For 107 bulk crystals with that warning, the HSE06 gaps were within 0.1 eV of VASP's. Its effect on the slabs is untested.", "warnings": ["Nothing tests how far the two crystals would react in time, or whether this interface could be grown. Other faces, endings or oxygen contents can give very different values."], "caution": "Some of these results are doubtful; see the notes after them.", "substrate": {"formula": "Ge", "space_group": "Fd-3m", "lattice_lengths_A": [5.658, 5.658, 5.658], "face": "(100)", "cells_in_the_ending": 1, "outer_planes_before_relaxing": "Ge, Ge at 1.4 Å, Ge at 2.8 Å", "hse06_gap_eV": 0.67, "r2scan_rvv10_gap_without_spin_orbit_coupling_eV": 0.44, "spin_orbit_coupling_included": true, "bare_ionisation_energy_eV": 4.46, "bare_electron_affinity_eV": 3.79}, "film": {"formula": "CsH", "space_group": "Fm-3m", "lattice_lengths_A": [6.315, 6.315, 6.315], "face": "(100)", "cells_in_the_ending": 1, "outer_planes_before_relaxing": "CsH, CsH at 3.2 Å", "on_the_relaxed_bare_face": "each element's outermost atom lies at a depth of 0.0 Å for Cs and 0.1 Å for H", "note": "The lattice lengths are the unstrained crystal's, and the bare levels the strained film's.", "hse06_gap_eV": 3.22, "r2scan_rvv10_gap_without_spin_orbit_coupling_eV": 2.56, "spin_orbit_coupling_included": true, "bare_ionisation_energy_eV": 3.67, "bare_electron_affinity_eV": 0.45}, "fit": "4 cells of CsH(100) on 5 of Ge(100), with [01-1] along [01-3], in 80.0 Å² and 138 atoms; the film is strained by +0.2% and +0.2% in the plane and +0.2% along its normal", "values": {"valence_offset_eV": -0.79, "conduction_offset_eV": 1.76, "work_of_separation_J_per_m2": 0.62, "shortest_distance_across_A": 1.58, "interface_dipole_eV": -1.58, "alignment": "straddling (type I), with the lower conduction edge in Ge and the higher valence edge in Ge"}, "standard_errors": {}, "definitions": {"valence_offset_eV": "The film's valence edge less the substrate's.", "conduction_offset_eV": "The film's conduction edge less the substrate's.", "work_of_separation_J_per_m2": "The energy to part the interface into two relaxed slabs, with the film still strained.", "shortest_distance_across_A": "The shortest distance between an atom of the substrate and one of the film.", "interface_dipole_eV": "How far joining raises the film's levels against the substrate's, from where a common vacuum level puts them."}, "search": ["the learned potential PET-MAD, with D3's dispersion, relaxed 32 placings, and has a work of separation of 0.77 J/m² for this one", "Ge ends, before relaxing and in one cell of its face, in Ge, Ge at 1.4 Å, Ge at 2.8 Å", "CsH ends, before relaxing and in one cell of its face, in CsH, CsH at 3.2 Å", "the far face of Ge, away from the interface, is capped with hydrogen, which the count of atoms includes"], "other_endings": [], "bonding": "shortest distance across 1.58 Å (H–Ge, the film's atom first); contacts within 1.17 times their covalent radii and 0.7 Å of both atoms' shortest: H–Ge 1.2 per nm² at 1.58 Å, Cs–Ge 13.7 per nm² at 3.59–4.24 Å", "structure": {"cell_A": [[4.001, 8.002, 0.0], [-8.002, 4.001, 0.0], [0.0, 0.0, 56.0]], "symbols": "Ge Ge Ge Ge Ge Ge Ge Ge Ge Ge Ge Ge Ge Ge Ge Ge H H Ge Ge Ge Ge Ge Ge Ge Ge Ge Ge Ge Ge Ge Ge Ge Ge H H Ge Ge Ge Ge Ge Ge Ge Ge Ge Ge Ge Ge Ge Ge Ge Ge H H Ge Ge Ge Ge Ge Ge Ge Ge Ge Ge Ge Ge Ge Ge Ge Ge H H Ge Ge Ge Ge Ge Ge Ge Ge Ge Ge Ge Ge Ge Ge Ge Ge H H Cs H Cs H Cs H Cs H Cs H Cs H Cs H Cs H Cs H Cs H Cs H Cs H Cs H Cs H Cs H Cs H Cs H Cs H Cs H Cs H Cs H Cs H Cs H Cs H", "substrate_atoms": 90, "positions_from_the_learned_potential_A": [[-4.0, 6.01, 8.37], [-4.0, 4.01, 9.74], [-2.0, 4.01, 11.15], [-2.0, 6.01, 12.57], [-4.0, 6.0, 13.99], [-4.0, 8.0, 15.41], [-2.0, 8.0, 16.82], [-2.0, 6.0, 18.24], [-4.0, 6.0, 19.65], [-4.0, 4.0, 21.06], [-2.0, 4.0, 22.48], [-2.0, 6.0, 23.89], [-4.01, 5.95, 25.28], [-4.02, 3.92, 26.68], [-2.09, 3.88, 28.21], [-2.83, 5.98, 29.33], [-2.81, 6.02, 7.42], [-5.19, 6.01, 7.43], [-4.0, 10.01, 8.37], [-4.0, 8.01, 9.74], [-2.0, 8.01, 11.15], [-2.0, 10.01, 12.57], [-4.0, 10.0, 13.99], [-4.0, 12.0, 15.41], [-6.0, 4.0, 16.82], [-2.0, 10.0, 18.24], [-4.0, 10.0, 19.65], [-4.0, 8.0, 21.06], [-2.0, 8.0, 22.48], [-2.0, 10.0, 23.89], [-4.0, 10.08, 25.31], [-4.0, 8.01, 26.6], [-2.11, 8.04, 28.15], [-2.48, 10.01, 29.63], [-2.81, 10.02, 7.42], [2.81, 6.01, 7.43], [0.01, 2.01, 8.37], [0.0, 0.01, 9.74], [-6.0, 4.01, 11.15], [-6.0, 6.01, 12.57], [-0.0, 2.0, 13.99], [-0.0, 4.0, 15.41], [-6.0, 8.0, 16.82], [-6.0, 6.0, 18.24], [0.0, 2.0, 19.65], [0.0, 0.0, 21.06], [-6.0, 4.0, 22.48], [-6.0, 6.0, 23.89], [0.0, 2.07, 25.31], [-7.94, 4.11, 26.75], [-5.95, 4.03, 28.22], [-5.35, 5.98, 29.72], [-6.81, 6.02, 7.42], [-1.19, 2.01, 7.43], [0.01, 6.01, 8.37], [0.0, 4.01, 9.74], [-6.0, 8.01, 11.15], [2.0, 6.01, 12.57], [-0.0, 6.0, 13.99], [-0.0, 8.0, 15.41], [2.0, 8.0, 16.82], [2.0, 6.0, 18.24], [0.0, 6.0, 19.65], [-0.0, 4.0, 21.06], [-6.0, 8.0, 22.48], [2.0, 6.0, 23.89], [-0.0, 5.97, 25.35], [0.01, 4.0, 26.85], [-5.89, 7.91, 28.2], [-4.96, 10.02, 29.05], [1.19, 6.02, 7.42], [-1.19, 6.01, 7.43], [-4.0, 2.01, 8.37], [0.0, 8.01, 9.74], [2.0, 8.01, 11.15], [-2.0, 2.0, 12.57], [-0.0, 10.0, 13.99], [-4.0, 4.0, 15.41], [-2.0, 4.0, 16.82], [-2.0, 2.0, 18.24], [-4.0, 2.0, 19.65], [-0.0, 8.0, 21.06], [2.0, 8.0, 22.48], [-2.0, 2.0, 23.89], [-0.01, 9.92, 25.31], [-0.01, 7.94, 26.81], [2.05, 8.14, 28.21], [-2.86, 2.0, 29.56], [-2.81, 2.02, 7.42], [-1.19, 10.01, 7.43], [-6.14, 7.26, 48.58], [0.86, 6.25, 48.51], [-1.13, 2.27, 45.42], [-6.14, 7.26, 45.43], [-6.14, 7.26, 42.25], [-1.14, 2.26, 42.25], [-1.14, 2.26, 39.08], [-6.14, 7.26, 39.08], [-6.29, 7.32, 35.89], [-1.29, 2.27, 35.92], [-0.26, 2.1, 31.94], [1.11, 4.26, 33.14], [-4.14, 11.26, 48.58], [-1.14, 2.25, 48.51], [0.87, 6.27, 45.42], [-4.14, 11.26, 45.43], [-4.14, 11.26, 42.25], [0.86, 6.26, 42.25], [0.86, 6.26, 39.08], [-4.14, 11.26, 39.08], [-4.24, 11.2, 35.77], [0.87, 6.36, 36.21], [0.74, 6.87, 31.79], [-4.09, 11.32, 32.8], [-2.14, 5.26, 48.58], [-3.14, 8.26, 48.51], [-5.13, 4.27, 45.42], [-2.14, 5.26, 45.43], [-2.14, 5.26, 42.25], [-5.14, 4.26, 42.25], [-5.14, 4.26, 39.08], [-2.14, 5.26, 39.08], [-1.95, 5.34, 35.75], [-5.04, 4.36, 35.7], [-5.0, 3.5, 32.55], [-2.15, 5.98, 30.74], [-0.14, 9.26, 48.58], [-5.14, 4.25, 48.51], [-3.13, 8.27, 45.42], [-0.14, 9.26, 45.43], [-0.14, 9.26, 42.25], [-3.14, 8.26, 42.25], [-3.14, 8.26, 39.08], [-0.14, 9.26, 39.08], [-0.23, 9.22, 35.94], [-3.32, 8.17, 35.98], [-3.84, 8.32, 32.58], [-0.94, 8.65, 33.18]], "relaxed_positions_A": [[-4.0, 6.01, 8.37], [-4.0, 4.01, 9.74], [-2.0, 4.01, 11.15], [-2.0, 6.01, 12.57], [-4.0, 6.0, 13.99], [-4.0, 8.0, 15.41], [-2.0, 8.0, 16.82], [-2.0, 6.0, 18.24], [-4.0, 6.0, 19.65], [-4.0, 4.0, 21.06], [-2.0, 4.0, 22.48], [-2.0, 6.0, 23.89], [-4.01, 5.95, 25.29], [-4.05, 3.91, 26.68], [-2.07, 3.91, 28.18], [-2.84, 5.96, 29.37], [-2.81, 6.02, 7.42], [-5.19, 6.01, 7.43], [-4.0, 10.01, 8.37], [-4.0, 8.01, 9.74], [-2.0, 8.01, 11.15], [-2.0, 10.01, 12.57], [-4.0, 10.0, 13.99], [-4.0, 12.0, 15.41], [-6.0, 4.0, 16.82], [-2.0, 10.0, 18.24], [-4.0, 10.0, 19.65], [-4.0, 8.0, 21.06], [-2.0, 8.0, 22.48], [-2.0, 10.0, 23.89], [-3.99, 10.07, 25.3], [-3.98, 8.01, 26.61], [-2.1, 8.02, 28.17], [-2.51, 10.01, 29.62], [-2.81, 10.02, 7.42], [2.81, 6.01, 7.43], [0.01, 2.01, 8.37], [0.0, 0.01, 9.74], [-6.0, 4.01, 11.15], [-6.0, 6.01, 12.57], [0.0, 2.0, 13.99], [0.0, 4.0, 15.41], [-6.0, 8.0, 16.82], [-6.0, 6.0, 18.24], [0.0, 2.0, 19.65], [0.0, 0.0, 21.06], [-6.0, 4.0, 22.48], [-6.0, 6.0, 23.89], [-0.0, 2.08, 25.29], [-7.91, 4.11, 26.69], [-5.96, 4.03, 28.2], [-5.4, 5.93, 29.76], [-6.81, 6.02, 7.42], [-1.19, 2.01, 7.43], [0.01, 6.01, 8.37], [0.0, 4.01, 9.74], [-6.0, 8.01, 11.15], [2.0, 6.01, 12.57], [0.0, 6.0, 13.99], [0.0, 8.0, 15.41], [2.0, 8.0, 16.82], [2.0, 6.0, 18.24], [0.0, 6.0, 19.65], [0.0, 4.0, 21.06], [-6.0, 8.0, 22.48], [2.0, 6.0, 23.89], [0.01, 5.98, 25.36], [0.02, 4.01, 26.84], [-5.9, 7.83, 28.21], [-4.94, 9.96, 28.99], [1.19, 6.02, 7.42], [-1.19, 6.01, 7.43], [-4.0, 2.01, 8.37], [0.0, 8.01, 9.74], [2.0, 8.01, 11.15], [-2.0, 2.0, 12.57], [0.0, 10.0, 13.99], [-4.0, 4.0, 15.41], [-2.0, 4.0, 16.82], [-2.0, 2.0, 18.24], [-4.0, 2.0, 19.65], [0.0, 8.0, 21.06], [2.0, 8.0, 22.48], [-2.0, 2.0, 23.89], [0.0, 9.92, 25.31], [-0.02, 7.97, 26.83], [2.12, 8.08, 28.18], [-2.88, 1.95, 29.43], [-2.81, 2.02, 7.42], [-1.19, 10.01, 7.43], [-6.19, 7.32, 48.48], [0.81, 6.31, 48.42], [-1.18, 2.33, 45.32], [-6.19, 7.31, 45.34], [-6.19, 7.32, 42.15], [-1.19, 2.32, 42.15], [-1.19, 2.32, 38.99], [-6.19, 7.32, 38.99], [-6.29, 7.35, 35.9], [-1.26, 2.33, 35.61], [-0.54, 2.2, 32.14], [1.22, 4.12, 33.05], [-4.19, 11.32, 48.48], [-1.19, 2.31, 48.42], [0.82, 6.33, 45.32], [-4.19, 11.32, 45.34], [-4.19, 11.32, 42.15], [0.81, 6.32, 42.15], [0.81, 6.32, 38.99], [-4.19, 11.32, 38.99], [-4.25, 11.3, 35.81], [0.84, 6.36, 36.01], [0.86, 6.79, 31.91], [-4.17, 11.33, 32.76], [-2.19, 5.31, 48.48], [-3.19, 8.31, 48.42], [-5.18, 4.33, 45.32], [-2.19, 5.31, 45.34], [-2.19, 5.32, 42.15], [-5.19, 4.32, 42.15], [-5.19, 4.32, 38.99], [-2.19, 5.32, 38.99], [-2.03, 5.39, 35.8], [-5.1, 4.36, 35.64], [-5.15, 3.55, 32.64], [-2.18, 5.94, 30.8], [-0.19, 9.32, 48.48], [-5.19, 4.31, 48.42], [-3.18, 8.33, 45.32], [-0.19, 9.31, 45.34], [-0.19, 9.32, 42.15], [-3.19, 8.32, 42.15], [-3.19, 8.32, 38.99], [-0.19, 9.32, 38.99], [-0.21, 9.25, 35.93], [-3.29, 8.25, 35.82], [-3.78, 8.27, 32.68], [-0.82, 8.71, 33.09]], "largest_force_eV_per_A": 0.033}, "notes_on_the_results": {"warnings": ["The joined cell has rearranged, moving an atom of Ge in Ge by 1.2 Å and an atom of H in CsH by 2.0 Å, and another search could end elsewhere.", "The crystals have begun to react or mix, and the values include that. These atoms have lost at least half of their shortest bonds to their own crystal, and are bonded to the other: 1 H of CsH (from Cs to Ge).", "Alone, the slab of Ge has rearranged, moving an atom of Ge by 1.2 Å, much as in the joined cell. Its bare levels are that slab's, and the work is measured against it."]}, "run_times": ["structure search with the learned potential PET-MAD and D3 (138 atoms): 230 s on 16 vCPUs (Intel Xeon).", "r²SCAN+rVV10 potentials and edges of a bulk crystal in our DFT code, 2 runs (2 atoms): 3 s each on 16 vCPUs (AMD EPYC).", "HSE06 band edges of a bulk crystal in our DFT code, 2 runs (2 atoms): 4 s each on 16 vCPUs (AMD EPYC).", "r²SCAN+rVV10 relaxation of a slab in our DFT code, 3 runs (48 to 138 atoms): 60 to 278 s each on 16 vCPUs (AMD EPYC, Intel Xeon).", "r²SCAN+rVV10 single point of a slab in our DFT code (138 atoms): 170 s on 60 vCPUs (AMD EPYC).", "r²SCAN+rVV10 single point of a slab in our DFT code, 2 runs (48 to 90 atoms): 79 to 113 s each on 16 vCPUs (AMD EPYC, Intel Xeon)."]}